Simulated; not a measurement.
{"series": "Pairs of Be on a site of B with a defect on a site of B in zinc-blende BAs, at the charge -1", "what_changes": "the partner", "about": "These values are gathered from the members' own records, and the series may have further members that aren't given here. A pair of members is compared in the methods that have both. The methods disagree on it if two put it in opposite orders, each by more than any stated margin, and it's otherwise too close to tell if one is within that margin. Signs are counted likewise. A percentage is null where the mean size is within the margin. Agreement between methods doesn't show that they're right.", "quantities": [{"quantity": "the relaxation volume with the Fermi level tied to the valence band's edge, in Å³", "methods_and_checks": ["Plane-wave PAW DFT, from supercells' stresses, with each method on its own lattice. Against measurements, and as a share of their mean size, HSE06 missed the volumes of 12 dopants in Si, Ge, GaAs and diamond by 20% on average, the pressure shifts of 16 levels in Si, Ge, GaAs and InP by 19%, and the traceless dipoles of 6 defects in Si and diamond by 26%, with every clear sign right. Most of those levels' shifts are largely the band's own. No other host was checked, and so no oxide or nitride."], "members": [{"member": "As on a site of B", "HSE06": 22.9, "DD-r²SCAN": 23.2, "r²SCAN": 23.3}, {"member": "a vacancy of B", "HSE06": 2.1, "DD-r²SCAN": 2.6, "r²SCAN": 2.8, "HSEsol": 1.5}], "agreement": {"margin": 0.7, "all methods": {"on_each_member's_sign": {"agree": 2, "disagree": 0}, "on_each_pair's_order": {"agree": 1, "disagree": 0}}, "DD-r²SCAN against HSE06": {"on_each_member's_sign": {"agree": 2, "disagree": 0}, "on_each_pair's_order": {"agree": 1, "disagree": 0}, "mean_difference": 0.4, "mean_absolute_difference_as_percent_of_the_mean_size": 3.2, "mean_absolute_difference_in_changes_between_members_as_percent_of_their_mean_size": 1.0}, "r²SCAN against HSE06": {"on_each_member's_sign": {"agree": 2, "disagree": 0}, "on_each_pair's_order": {"agree": 1, "disagree": 0}, "mean_difference": 0.55, "mean_absolute_difference_as_percent_of_the_mean_size": 4.4, "mean_absolute_difference_in_changes_between_members_as_percent_of_their_mean_size": 1.4}}}]}